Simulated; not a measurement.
{"formula": "Ba3HfRu2O9", "space_group": "P6_3/mmc", "property": "phonon spectrum", "method": {"name": "harmonic phonons by finite displacements in r²SCAN", "program": "Our DFT code for the forces and phonopy 4.13 for the interpolation, with our own scripts for the force constants and sums", "known_error": "In our tests of r²SCAN, 11 of 136 crystals with a measured structure had an imaginary mode, and in 7 crystals whose lowest mode was at 20i to 73i cm⁻¹, VASP's lay within 9 cm⁻¹ of it."}, "notes": ["The force constants are from frozen waves at 6 distinct wavevectors, on a superlattice that is at least 11 Å across.", "Its magnetic state has less symmetry than its space group, as has any distortion that comes with it, which can split modes, and where it makes two kinds of one named point, the softer is listed.", "The electrons are smeared by 0.15 eV, which weakens any anomaly that comes from the Fermi surface.", "The zone's boundary is listed only where a wave doubles the cell.", "The k-points can move a metal's low modes far: in our tests a denser mesh raised one by half in one metal, and made a large imaginary one real in another.", "The spectrum is that of this magnetic state, and weak moments that the real metal lacks could hide an instability.", "The dispersion's lines are in the reciprocal axes of the conventional cell, and run from Γ up to the wave that doubles the primitive cell. A point with * is interpolated, which is least sure for the lowest branches, and can make a real mode imaginary. The moments make some equivalent directions unlike. Each line is only one of those, and its indices don't say which.", "A negative frequency is an imaginary one.", "The values leave out spin–orbit coupling.", "The remaining notes are on the crystal's structure and ground state.", "Without a U, r²SCAN can turn an insulating oxide or halide with moments into a metal.", "The magnetic orders were compared without spin–orbit coupling, which is strong on Ru, and can change which is lowest.", "r²SCAN can give a metal moments that are too large, or that the real one lacks, and can choose the wrong order."], "caution": "Some of these results are doubtful; see the notes after them.", "values": {"has_imaginary_modes": true, "most_imaginary_frequency_cm-1": -771, "most_imaginary_at": "M", "highest_frequency_cm-1": 791, "optical_frequencies_at_gamma_cm-1": [-557, -188, 59, 61, 73, 73, 86, 87, 87, 92, 92, 94, 97, 97, 110, 110, 112, 112, 124, 125, 125, 126, 128, 128, 128, 147, 150, 150, 164, 165, 165, 177, 188, 188, 193, 194, 200, 202, 218, 219, 225, 238, 259, 274, 275, 284, 285, 286, 297, 304, 304, 304, 305, 312, 323, 325, 345, 345, 355, 356, 370, 371, 372, 374, 381, 382, 383, 396, 414, 492, 499, 520, 535, 537, 549, 549, 551, 568, 569, 586, 592, 595, 600, 628, 644, 787, 791], "frequencies_at_zone_boundary_cm-1": {"M": [-771, -198, -161, 73, 74, 76, 77, 77, 84, 84, 88, 94, 96, 97, 99, 99, 99, 102, 104, 104, 114, 116, 119, 124, 128, 135, 147, 154, 154, 157, 159, 170, 173, 179, 189, 191, 193, 196, 209, 215, 218, 234, 243, 243, 253, 272, 276, 278, 283, 286, 293, 296, 306, 311, 319, 334, 335, 337, 339, 345, 349, 351, 351, 361, 362, 372, 374, 381, 388, 398, 406, 427, 490, 509, 514, 530, 530, 540, 542, 545, 567, 572, 589, 593, 601, 612, 631, 631, 760, 772], "L": [-450, -450, 43, 43, 74, 74, 77, 77, 81, 81, 88, 88, 95, 95, 98, 98, 98, 98, 105, 105, 119, 119, 121, 121, 136, 136, 144, 144, 148, 148, 170, 170, 177, 177, 185, 185, 196, 196, 204, 204, 226, 226, 254, 254, 254, 254, 276, 276, 285, 285, 302, 302, 307, 307, 314, 314, 332, 332, 347, 347, 357, 357, 357, 357, 368, 368, 377, 377, 383, 383, 420, 420, 508, 508, 511, 511, 533, 533, 555, 555, 563, 563, 590, 590, 606, 606, 631, 631, 766, 766], "A": [-277, -277, -45, -45, 36, 36, 57, 57, 66, 66, 85, 85, 87, 87, 91, 91, 96, 96, 109, 109, 110, 110, 119, 119, 123, 123, 126, 126, 140, 140, 141, 141, 144, 144, 179, 179, 179, 179, 193, 193, 229, 229, 234, 234, 240, 240, 275, 275, 276, 276, 293, 293, 297, 297, 313, 313, 314, 314, 346, 346, 352, 352, 353, 353, 375, 375, 375, 375, 380, 380, 406, 406, 507, 507, 511, 511, 536, 536, 564, 564, 564, 564, 591, 591, 596, 596, 637, 637, 789, 789]}, "dispersion_cm-1": {"(ζ, 0, 0)": {"ζ = 0": [-557, -188, 0, 0, 0, 59, 61, 73, 73, 86, 87, 87, 92, 92, 94, 97, 97, 110, 110, 112, 112, 124, 125, 125, 126, 128, 128, 128, 147, 150, 150, 164, 165, 165, 177, 188, 188, 193, 194, 200, 202, 218, 219, 225, 238, 259, 274, 275, 284, 285, 286, 297, 304, 304, 304, 305, 312, 323, 325, 345, 345, 355, 356, 370, 371, 373, 374, 381, 382, 383, 396, 414, 492, 499, 520, 535, 537, 549, 549, 551, 568, 569, 586, 592, 595, 600, 628, 644, 787, 791], "ζ = 1/4*": [-497, -394, -251, -66, 47, 71, 72, 78, 80, 80, 83, 84, 90, 96, 97, 97, 100, 104, 104, 107, 108, 110, 122, 126, 128, 137, 138, 141, 146, 152, 157, 162, 165, 173, 174, 187, 193, 195, 197, 202, 208, 223, 234, 247, 251, 262, 278, 279, 282, 283, 285, 295, 302, 306, 311, 313, 330, 334, 341, 347, 348, 356, 359, 362, 364, 372, 373, 375, 384, 392, 404, 409, 495, 513, 529, 536, 540, 546, 548, 563, 566, 583, 585, 588, 593, 595, 638, 644, 765, 782], "ζ = 1/2": [-562, -363, -224, -146, 73, 76, 76, 77, 77, 84, 84, 90, 92, 95, 97, 98, 99, 99, 102, 105, 113, 114, 116, 122, 124, 128, 141, 147, 154, 154, 156, 161, 170, 179, 188, 189, 191, 196, 208, 213, 218, 236, 243, 244, 254, 272, 273, 279, 283, 284, 289, 295, 308, 312, 320, 333, 334, 337, 340, 347, 348, 349, 354, 355, 367, 371, 372, 386, 388, 398, 406, 427, 488, 505, 514, 529, 533, 537, 539, 547, 565, 571, 586, 589, 610, 617, 636, 637, 760, 773]}, "(ζ, ζ, 0)": {"ζ = 0": [-557, -188, 0, 0, 0, 59, 61, 73, 73, 86, 87, 87, 92, 92, 94, 97, 97, 110, 110, 112, 112, 124, 125, 125, 126, 128, 128, 128, 147, 150, 150, 164, 165, 165, 177, 188, 188, 193, 194, 200, 202, 218, 219, 225, 238, 259, 274, 275, 284, 285, 286, 297, 304, 304, 304, 305, 312, 323, 325, 345, 345, 355, 356, 370, 371, 373, 374, 381, 382, 383, 396, 414, 492, 499, 520, 535, 537, 549, 549, 551, 568, 569, 586, 592, 595, 600, 628, 644, 787, 791], "ζ = 5/24*": [-623, -381, -249, -80, 68, 70, 73, 77, 78, 83, 86, 93, 97, 98, 98, 99, 100, 102, 104, 107, 108, 114, 115, 122, 133, 134, 134, 152, 161, 163, 165, 167, 170, 182, 182, 188, 189, 191, 209, 211, 224, 225, 228, 248, 261, 261, 266, 271, 286, 290, 294, 299, 312, 313, 314, 316, 334, 335, 338, 340, 348, 351, 358, 365, 367, 367, 369, 376, 384, 395, 401, 421, 489, 498, 531, 533, 541, 544, 547, 566, 569, 575, 586, 588, 597, 606, 636, 639, 772, 775], "ζ = 1/3*": [-539, -440, -394, -102, 74, 74, 77, 78, 83, 83, 86, 88, 91, 92, 96, 97, 98, 99, 106, 107, 107, 107, 115, 117, 145, 148, 155, 162, 163, 167, 168, 174, 177, 181, 189, 191, 193, 195, 201, 213, 240, 240, 244, 255, 255, 256, 257, 276, 280, 283, 288, 304, 315, 323, 326, 326, 328, 330, 331, 332, 346, 353, 357, 360, 362, 365, 368, 380, 393, 394, 414, 425, 467, 502, 514, 529, 541, 545, 546, 568, 570, 570, 586, 589, 613, 614, 634, 634, 771, 784], "ζ = 1/2": [-562, -363, -224, -146, 73, 76, 76, 77, 77, 84, 84, 90, 92, 95, 97, 98, 99, 99, 102, 105, 113, 114, 116, 122, 124, 128, 141, 147, 154, 154, 156, 161, 170, 179, 188, 189, 191, 196, 208, 213, 218, 236, 243, 244, 254, 272, 273, 279, 283, 284, 289, 295, 308, 312, 320, 333, 334, 337, 340, 347, 348, 349, 354, 355, 367, 371, 372, 386, 388, 398, 406, 427, 488, 505, 514, 529, 533, 537, 539, 547, 565, 571, 586, 589, 610, 617, 636, 637, 760, 773]}, "(0, 0, ζ)": {"ζ = 0": [-557, -188, 0, 0, 0, 59, 61, 73, 73, 86, 87, 87, 92, 92, 94, 97, 97, 110, 110, 112, 112, 124, 125, 125, 126, 128, 128, 128, 147, 150, 150, 164, 165, 165, 177, 188, 188, 193, 194, 200, 202, 218, 219, 225, 238, 259, 274, 275, 284, 285, 286, 297, 304, 304, 304, 305, 312, 323, 325, 345, 345, 355, 356, 370, 371, 373, 374, 381, 382, 383, 396, 414, 492, 499, 520, 535, 537, 549, 549, 551, 568, 569, 586, 592, 595, 600, 628, 644, 787, 791], "ζ = 1/4*": [-480, -155, 13, 13, 35, 52, 54, 78, 78, 81, 81, 87, 89, 90, 93, 98, 101, 106, 111, 111, 113, 122, 122, 125, 127, 129, 131, 133, 134, 136, 146, 147, 161, 163, 169, 170, 180, 186, 189, 195, 215, 224, 228, 230, 240, 251, 274, 275, 281, 281, 290, 296, 296, 302, 307, 307, 320, 321, 327, 348, 348, 354, 355, 365, 371, 371, 375, 379, 381, 385, 399, 412, 497, 502, 524, 524, 525, 546, 556, 557, 567, 568, 588, 593, 594, 599, 631, 642, 787, 791], "ζ = 1/2": [-277, -277, -45, -45, 36, 36, 57, 57, 66, 66, 85, 85, 87, 87, 91, 91, 96, 96, 109, 109, 110, 110, 119, 119, 123, 123, 126, 126, 140, 140, 141, 141, 144, 144, 179, 179, 179, 179, 193, 193, 229, 229, 234, 234, 240, 240, 275, 275, 276, 276, 293, 293, 297, 297, 313, 313, 314, 314, 346, 346, 352, 352, 353, 353, 375, 375, 375, 375, 380, 380, 406, 406, 507, 507, 511, 511, 536, 536, 564, 564, 564, 564, 591, 591, 596, 596, 637, 637, 789, 789]}}, "density_of_states": {"bin_width_cm-1": 40, "percent_of_modes": [0, 6, 15, 8, 9, 5, 6, 8, 9, 8, 2, 0, 3, 5, 6, 3, 0, 0, 0, 2], "percent_imaginary": 4.3}, "mean_frequency_cm-1": null, "zero_point_energy_meV_per_atom": null, "vibrational_entropy_J_per_K_mol_atoms": null, "isochoric_heat_capacity_J_per_K_mol_atoms": null}, "structure": {"cell": {"a": 5.791, "c": 14.282}, "sites": [["Ba", "2b", 0, 0, 0.25], ["Ba", "4f", "1/3", "2/3", 0.0912], ["Hf", "2a", 0, 0, 0], ["Ru", "4f", "1/3", "2/3", 0.6634], ["O", "6h", 0.5111, 0.0222, 0.25], ["O", "12k", 0.1695, 0.339, 0.5828]], "relaxed_in": "r²SCAN", "starting_structure": "a guess, made by putting other elements into another crystal's structure, and relaxing or resizing it with learned potentials"}, "ground_state": {"method": "r²SCAN", "program": "our DFT code", "energy_above_hull_meV_per_atom": 8, "magnetic_order": "antiferromagnetic"}, "notes_on_the_results": {"notes": ["The imaginary modes weren't calculated again with more k-points, although too few can make one where the bands are steep.", "There are imaginary modes at 6 of the 6 wavevectors that were calculated. The lowest calculated mode is 771i cm⁻¹ at M. It has 94% of its kinetic energy on O. O moves furthest. So in r²SCAN the crystal would distort at 0 K, but that functional can invent such a mode in a magnetic metal. In our test it gave a stable ferromagnet (hcp Co) a mode of about 250i cm⁻¹ in two codes, where PBEsol has a real one at 266 cm⁻¹.", "The sums over the modes don't count as values, since they need every mode to be real. With every imaginary mode, which is 4.3% of all, taken as a real one of the same size, the sums over the zone give a mean frequency of 295 cm⁻¹, a zero-point energy of 54.9 meV per atom, and at 298 K an entropy of 24.0 and a heat capacity of 20.5 J/(K·mol of atoms). The lowest gap in the spectrum runs from 431 to 466 cm⁻¹.", "It's calculated as a metal, without LO–TO splitting, so if the real crystal has a gap, the top of each band of modes may be too low.", "The forces are those of its calculated antiferromagnetic order at 0 K.", "The remaining notes are on the crystal's structure and ground state.", "Spin–orbit coupling takes the ground state's density of states at the Fermi level from 0.14 to 0.19 per eV per atom."]}, "run_times": {"this_property": ["Our DFT code, r²SCAN single point, 46 runs (60 atoms, 64 k-points, spin-polarised): 2.7 to 7.9 min each on 16 vCPUs (AMD EPYC), summing to 4.6 h.", "Our DFT code, r²SCAN single point, 77 runs (120 atoms, 32 k-points, spin-polarised): 5.7 to 11 min each on 32 vCPUs, summing to 10 h.", "phonopy, phonon spectrum and thermal properties from given force constants (30 atoms): 3 s on 4 vCPUs (AMD EPYC).", "phonopy, phonon density of states from given force constants (30 atoms): 2 s on 4 vCPUs (AMD EPYC).", "phonopy, phonon dispersion from given force constants (30 atoms): 2 s on 4 vCPUs (AMD EPYC).", "Together these used 401 vCPU-hours."]}}